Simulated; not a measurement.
{"formula": "YAuGa", "space_group": "Imm2", "property": "orbital make-up of the electronic states", "method": {"name": "r²SCAN, with Löwdin's projections of the states", "program": "our DFT code", "known_error": "In our tests on 61 crystals, our DFT code and VASP agreed within 0.05 eV on a centre and 1 point on a share nine times in ten, but another choice of orbitals often changes a share by 10 to 60% of itself, and typically moves a centre by 0.1 eV, or by 0.3 for an early metal's d and 0.7 for a metal's p."}, "notes": ["Our DFT code projects the states on free atoms' orbitals, made orthogonal by Löwdin's method, and our own script averages over energy, so counts and shares are approximate.", "A shell's centre is the mean energy of the middle 80% of its filled states, over all its element's atoms, and its marks are the means around their 10% and 90% points. Its count includes its share of the bonds, so a formally empty shell has one too.", "Energies are from the Fermi level, and states are counted down to −12 eV, or −17 for Y 4d, Ga 4s and Ga 4p. A shell may have gaps between its marks, so its centre is a mean and needn't be a level. Weight in a distant band can pull a mark far out, and the centre too.", "Densities of states are of both spins, and are converged to about 5%, except beside narrow peaks and in dips. Those at the Fermi level are averaged over about 0.1 eV, so beside a steep edge they take in its tail.", "The rest of the states lies in shells that aren't named, such as most elements' outer s, or in no orbital, as between the atoms. Most metals' empty p shells aren't projected on, so their neighbours' counts and shares take in part of that weight.", "The d shell of Y is wide enough to take in part of the neighbours' states, so its weight in the filled states and at the Fermi level can be too high.", "These states are calculated without spin–orbit coupling, which would split Au 5d."], "values": {"filled_shells": {"Y 4d": {"electrons_per_atom": 2.0, "centre_eV": -2.74, "lower_mark_eV": -6.8, "upper_mark_eV": -0.4}, "Au 5d": {"electrons_per_atom": 9.5, "centre_eV": -5.24, "lower_mark_eV": -6.0, "upper_mark_eV": -4.1}, "Ga 4s": {"electrons_per_atom": 1.2, "centre_eV": -6.79, "lower_mark_eV": -8.9, "upper_mark_eV": -2.5}, "Ga 4p": {"electrons_per_atom": 2.6, "centre_eV": -2.74, "lower_mark_eV": -6.3, "upper_mark_eV": -0.7}}, "states_at_the_fermi_level_per_eV_per_atom": 0.3, "mean_states_per_eV_per_atom_in_ranges_from_the_fermi_level": {"−1.5 to 0 eV": 0.52, "−0.3 to 0 eV": 0.34, "0 to 0.3 eV": 0.3, "0 to 1.5 eV": 0.47}, "shares_at_the_fermi_level_percent": {"Y 4d": 59, "Ga 4p": 18, "Au 5d": 5, "Ga 4s": 2, "the rest": 17}, "states_at_the_fermi_level_per_eV_per_atom_of_its_element": {"Y 4d": 0.53, "Au 5d": 0.045, "Ga 4s": 0.015, "Ga 4p": 0.16}}, "structure": {"cell": {"a": 4.492, "b": 7.075, "c": 7.771}, "sites": [["Y", "2a", 0, 0, 0], ["Y", "2b", 0, 0.5, 0.0524], ["Au", "4d", 0, 0.2265, 0.3613], ["Ga", "4d", 0, 0.3011, 0.6931]], "relaxed_in": "r²SCAN", "starting_structure": "a guess, made by putting other elements into another crystal's structure, and relaxing or resizing it with learned potentials"}, "ground_state": {"method": "r²SCAN", "program": "our DFT code", "energy_above_hull_meV_per_atom": 0, "magnetic_order": "none"}, "notes_on_the_results": {"notes": ["Within 1.5 eV of the Fermi level the density of states, per eV and atom and averaged over about 0.1 eV, is highest (0.81) at +0.55 eV. It stays above half of that from +0.33 to +0.97 eV. Within 1.5 eV of the Fermi level it is lowest (0.29) at +0.10 eV."]}, "run_times": {"this_property": ["Our DFT code, r²SCAN single point with density of states (6 atoms, 9×9×9 k-mesh, 17×17×17 k-mesh for the density of states): 44 s on 16 vCPUs (AMD EPYC)."]}}